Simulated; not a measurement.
{"material": "Pm-3m TmAu(100) on I4₁/amd BaCu₂O₂(001)", "family": "metals on semiconductors and insulators", "design": {"substrate": "BaCu2O2", "film": "TmAu", "fit": 1}, "method": "One abrupt interface between two stoichiometric slabs in vacuum, at 0 K, with the film strained to the substrate. Indices are on the axes of each space group's standard setting. Each crystal was relaxed beforehand in r²SCAN+rVV10 in VASP. The learned potential PET-MAD ranked its faces and endings, and with D3 chose the arrangement, and but for magnetic metals and some other magnets set the film's thinning and inner displacements and each slab's far face, which DFT holds as they are. r²SCAN+rVV10 in our DFT code (PAW, 480 eV, dipole correction) relaxed up to 6 Å on each side of the interface, and the same atoms of each slab alone, for up to three pairs of endings. The values are those of the pair with the highest work of separation less the cost of its two cuts, which is the potential's less what the bare slabs gain in DFT. Band edges are those of the unstrained bulk crystals in HSE06, plus any spin–orbit shift from r²SCAN in VASP, lined up by the atoms' potentials in each slab's middle, and followed to the interface along any field there.", "check_against_measurements": {"summary": "The barriers were compared with published measurements on 249 pairs, whatever face was measured and with a pair's two barriers related by its measured gap, and were 0.45 eV off for electrons and 0.53 for holes (root mean square), with the largest misses on wide gaps. Their differences between two substrates under one metal beat predicting none, though for electrons only narrowly without the gaps of over 5 eV, but those between two metals on one substrate didn't: they were 0.44 eV off against 0.38, though 70% of those measured at 0.2 eV or more had the right sign. The works were compared with those of 62 pairs, mostly from liquid drops on ceramics or glass and then raised by 28% (the median by which the solid metals' calculated surface energies exceed their liquids' measured surface tensions), and were 0.76 J/m² too high on average, most of all on nitrides, SiC and diamond, and their differences were worse than predicting none (1.04 against 0.54 J/m²). The dipole is unchecked. Where two metals' barriers were calculated to differ by 0.65 eV or more, the measured difference was typically a third of that, so a ranking of metals is the calculation's, and may not hold in real contacts. The 25 electron barriers that were calculated at 0.6 eV or less, with 1.5 eV or more for holes, were 0.5 eV too low on average. About a fifth of the library was added after this comparison: most of its magnets, ordered alloys and semimetals, every crystal of over 24 atoms, and those with Pr, Nd or a noble gas. Eleven electron barriers with those metals, seven of them Cr's, were then 0.77 eV off, or 0.43 without Cr on BN, which was 2.2 eV too low. Three more were stopped unfinished.", "properties": {"electron barrier": {"bar": "missed, with an error in a change of substrate of 0.63 eV, against a bar of 0.40 and 1.31 for predicting no change", "least_change_taken_as_resolved": "0.65 eV"}, "hole barrier": {"bar": "missed, with an error in a change of substrate of 0.80 eV, against a bar of 0.40 and 1.71 for predicting no change", "least_change_taken_as_resolved": "0.8 eV"}}, "failed": {"a barrier's change between two metals on one substrate": "an error of 0.44 eV, against a bar of 0.40 and 0.38 for predicting no change", "work of separation": "an error in a change of 1.04 J/m², against a bar of 0.45 and 0.54 for predicting no change"}}, "known_limit": "Against measurements of liquid metals on crystals with a gap, this method's works of separation did worse than predicting no change. They are those of ideal, clean faces, and can be many times the measured ones, above all on diamond, SiC and nitrides. Where our DFT code holds a lanthanide's 4f shell in the core, it uses pslibrary's PAW files with an added f projector. That projector was set by agreement with VASP, so a repeat in VASP isn't wholly independent. Our DFT code often warns that a k-mesh, which is shifted off Γ, lacks the crystal's symmetry. For 107 bulk crystals with that warning, the HSE06 gaps were within 0.1 eV of VASP's. Its effect on the slabs is untested.", "warnings": ["The 4f electrons of Tm are held in the core, as for a trivalent atom, by pslibrary's PAW files with an added f projector that was set by agreement with VASP.", "Nothing tests how far the two crystals would react in time, or whether this interface could be grown. Other faces, endings or oxygen contents can give very different values."], "caution": "Some of these results are doubtful; see the notes after them.", "substrate": {"formula": "BaCu2O2", "space_group": "I4_1/amd", "lattice_lengths_A": [5.693, 5.693, 10.027], "face": "(001)", "cells_in_the_ending": 1, "outer_planes_before_relaxing": "Cu, BaO₂ at 1.3 Å, Cu₂ at 2.5 Å (the cut goes through a plane of Cu₂, and leaves it partly filled, with Cu)", "on_the_relaxed_bare_face": "each element's outermost atom lies at a depth of 0.0 Å for Cu, 0.1 Å for O and 0.3 Å for Ba", "hse06_gap_eV": 2.58, "r2scan_rvv10_gap_without_spin_orbit_coupling_eV": 1.58, "spin_orbit_coupling_included": true, "bare_ionisation_energy_eV": 4.51, "bare_electron_affinity_eV": 1.92}, "film": {"formula": "TmAu", "space_group": "Pm-3m", "lattice_lengths_A": [3.51, 3.51, 3.51], "face": "(100)", "cells_in_the_ending": 1, "outer_planes_before_relaxing": "Tm, Au at 1.8 Å", "on_the_relaxed_bare_face": "each element's outermost atom lies at a depth of 0.0 Å for Tm and 1.4 Å for Au", "note": "The lattice lengths are the unstrained crystal's, and the bare levels the strained film's.", "bare_work_function_eV": 3.4}, "fit": "5 cells of TmAu(100) on 2 of BaCu₂O₂(001), with [02-1] along [110], in 64.8 Å² and 120 atoms; the film is strained by +2.6% and +2.6% in the plane and −2.9% along its normal", "values": {"electron_barrier_eV": 0.3, "hole_barrier_eV": 2.29, "work_of_separation_J_per_m2": 3.05, "shortest_distance_across_A": 2.06, "interface_dipole_eV": 1.18}, "standard_errors": {}, "definitions": {"electron_barrier_eV": "The substrate's conduction edge less the Fermi level.", "hole_barrier_eV": "The Fermi level less the substrate's valence edge.", "work_of_separation_J_per_m2": "The energy to part the interface into two relaxed slabs, with the film still strained.", "shortest_distance_across_A": "The shortest distance between an atom of the substrate and one of the film.", "interface_dipole_eV": "How far joining raises the film's levels against the substrate's, from where a common vacuum level puts them."}, "search": ["the learned potential PET-MAD, with D3's dispersion, relaxed 32 placings of 2 pairs of endings, and has a work of separation of 3.15 J/m² for this one", "BaCu₂O₂ ends, before relaxing and in one cell of its face, in Cu, BaO₂ at 1.3 Å, Cu₂ at 2.5 Å (the cut goes through a plane of Cu₂, and leaves it partly filled, with Cu)", "TmAu ends, before relaxing and in one cell of its face, in Tm, Au at 1.8 Å", "the potential has no spin, and was given Y in place of Tm"], "other_endings": [], "bonding": "shortest distance across 2.06 Å (Tm–O, the film's atom first); contacts within 1.17 times their covalent radii and 0.7 Å of both atoms' shortest: Tm–O 10.8 per nm² at 2.06–2.17 Å, Au–Cu 1.5 per nm² at 2.64 Å, Tm–Cu 7.7 per nm² at 2.67–2.81 Å", "structure": {"cell_A": [[5.693, 5.693, 0.0], [-5.693, 5.693, 0.0], [0.0, 0.0, 46.08]], "symbols": "Cu O Ba O Cu Cu O Ba O Cu Cu O Ba O Cu Cu O Ba O Cu Cu O Ba O Cu Cu O Ba O Cu Cu O Ba O Cu Cu O Ba O Cu Cu O Ba O Cu Cu O Ba O Cu Cu O Ba O Cu Cu O Ba O Cu Cu O Ba O Cu Cu O Ba O Cu Cu O Ba O Cu Cu O Ba O Cu Au Tm Au Tm Au Tm Au Tm Au Tm Au Tm Au Tm Au Tm Au Tm Au Tm Au Tm Au Tm Au Tm Au Tm Au Tm Au Tm Au Tm Au Tm Au Tm Au Tm", "substrate_atoms": 80, "positions_from_the_learned_potential_A": [[-0.01, 1.82, 6.9], [5.66, 5.71, 6.88], [-2.85, 5.62, 6.84], [2.84, 2.89, 7.26], [-1.5, 8.59, 8.45], [1.48, 2.89, 8.45], [-0.01, 2.95, 9.52], [-0.01, 0.01, 9.48], [2.84, 5.7, 9.56], [2.84, 4.25, 10.7], [-2.85, 7.14, 10.71], [2.85, 2.85, 11.92], [0.0, 2.85, 12.02], [5.69, 5.69, 12.12], [-4.27, 5.69, 13.27], [-1.42, 5.69, 13.27], [-2.85, 5.69, 14.42], [2.85, 2.85, 14.53], [-0.0, 8.54, 14.63], [0.0, 1.42, 15.78], [-0.0, 4.27, 15.78], [0.0, 0.0, 16.93], [-2.85, 5.69, 17.03], [2.85, 2.85, 17.14], [-1.42, 8.54, 18.29], [1.42, 2.85, 18.29], [0.0, 2.85, 19.44], [0.0, 0.0, 19.54], [2.85, 5.69, 19.64], [2.88, 4.22, 20.71], [-2.88, 7.06, 20.88], [-2.82, 8.57, 21.94], [0.08, 3.1, 22.04], [-0.22, 11.06, 22.36], [-4.14, 5.6, 22.89], [-1.62, 5.61, 23.07], [-2.95, 5.66, 24.35], [2.64, 2.68, 24.5], [3.14, 8.12, 26.04], [-0.83, 5.67, 25.92], [-0.01, 7.51, 6.9], [-0.04, 5.71, 6.88], [2.85, 5.62, 6.84], [-2.85, 2.89, 7.26], [-1.5, 2.9, 8.45], [1.48, 8.59, 8.45], [-0.01, 8.65, 9.52], [-0.01, 5.7, 9.48], [-2.85, 5.7, 9.56], [-2.85, 4.25, 10.7], [2.85, 7.14, 10.71], [-2.85, 2.85, 11.92], [0.0, 8.54, 12.02], [-0.0, 5.69, 12.12], [1.42, 5.69, 13.27], [4.27, 5.69, 13.27], [2.85, 5.69, 14.42], [2.85, 8.54, 14.53], [-0.0, 2.85, 14.63], [0.0, 7.12, 15.78], [-0.0, 9.96, 15.78], [0.0, 5.69, 16.93], [2.85, 5.69, 17.03], [2.85, 8.54, 17.14], [-1.42, 2.85, 18.29], [1.42, 8.54, 18.29], [0.0, 8.54, 19.44], [0.0, 5.69, 19.54], [-2.85, 5.69, 19.64], [-2.82, 4.32, 20.86], [2.91, 7.26, 20.55], [-2.71, 2.81, 21.89], [0.09, 8.43, 21.93], [0.05, 5.69, 22.23], [0.45, 6.3, 24.08], [-0.06, 10.17, 24.28], [2.98, 5.14, 25.77], [3.6, 6.7, 23.72], [0.11, 2.41, 24.63], [-0.12, 8.12, 25.56], [2.7, 3.97, 39.24], [1.57, 6.25, 37.72], [2.71, 3.98, 35.89], [1.57, 6.25, 34.15], [2.71, 3.97, 32.45], [1.49, 6.28, 30.61], [2.66, 3.98, 29.1], [1.77, 6.5, 26.88], [0.42, 8.53, 39.24], [4.98, 5.11, 37.72], [0.43, 8.53, 35.89], [4.99, 5.11, 34.15], [0.43, 8.53, 32.45], [-0.66, 10.72, 30.65], [0.5, 8.57, 28.81], [4.61, 4.68, 27.03], [-4.13, 6.25, 39.24], [0.43, 2.83, 37.72], [-4.12, 6.26, 35.89], [0.43, 2.84, 34.15], [-4.12, 6.25, 32.45], [0.43, 2.75, 30.51], [-4.63, 6.16, 28.4], [-0.48, 2.71, 26.61], [-0.71, 5.11, 39.24], [-1.85, 7.39, 37.72], [-0.71, 5.12, 35.89], [-1.84, 7.39, 34.15], [-0.7, 5.11, 32.45], [-1.82, 7.43, 30.88], [-0.36, 4.92, 28.65], [-2.0, 7.12, 27.86], [3.84, 7.39, 39.24], [-2.99, 3.97, 37.72], [3.85, 7.39, 35.89], [-2.98, 3.97, 34.15], [3.85, 7.39, 32.45], [-2.9, 4.08, 30.3], [3.84, 7.15, 29.13], [-3.48, 4.36, 26.01]], "relaxed_positions_A": [[-0.01, 1.82, 6.9], [5.66, 5.71, 6.88], [-2.85, 5.62, 6.84], [2.84, 2.89, 7.26], [-1.5, 8.59, 8.45], [1.48, 2.89, 8.45], [-0.01, 2.95, 9.52], [-0.01, 0.01, 9.48], [2.84, 5.7, 9.56], [2.84, 4.25, 10.7], [-2.85, 7.14, 10.71], [2.85, 2.85, 11.92], [0.0, 2.85, 12.02], [5.69, 5.69, 12.12], [-4.27, 5.69, 13.27], [-1.42, 5.69, 13.27], [-2.85, 5.69, 14.42], [2.85, 2.85, 14.53], [0.0, 8.54, 14.63], [0.0, 1.42, 15.78], [0.0, 4.27, 15.78], [0.0, 0.0, 16.93], [-2.85, 5.69, 17.03], [2.85, 2.85, 17.14], [-1.42, 8.54, 18.29], [1.42, 2.85, 18.29], [0.0, 2.85, 19.44], [0.0, 0.0, 19.54], [2.85, 5.69, 19.64], [2.87, 4.25, 20.75], [-2.84, 7.11, 20.83], [-2.82, 8.58, 21.95], [0.04, 3.06, 22.08], [-0.23, 11.62, 22.04], [-4.52, 5.65, 23.13], [-1.76, 5.66, 22.95], [-3.08, 5.6, 24.24], [2.56, 2.7, 24.57], [3.14, 8.15, 26.07], [-0.56, 5.44, 26.19], [-0.01, 7.51, 6.9], [-0.04, 5.71, 6.88], [2.85, 5.62, 6.84], [-2.85, 2.89, 7.26], [-1.5, 2.9, 8.45], [1.48, 8.59, 8.45], [-0.01, 8.65, 9.52], [-0.01, 5.7, 9.48], [-2.85, 5.7, 9.56], [-2.85, 4.25, 10.7], [2.85, 7.14, 10.71], [-2.85, 2.85, 11.92], [0.0, 8.54, 12.02], [0.0, 5.69, 12.12], [1.42, 5.69, 13.27], [4.27, 5.69, 13.27], [2.85, 5.69, 14.42], [2.85, 8.54, 14.53], [0.0, 2.85, 14.63], [0.0, 7.12, 15.78], [0.0, 9.96, 15.78], [0.0, 5.69, 16.93], [2.85, 5.69, 17.03], [2.85, 8.54, 17.14], [-1.42, 2.85, 18.29], [1.42, 8.54, 18.29], [0.0, 8.54, 19.44], [0.0, 5.69, 19.54], [-2.85, 5.69, 19.64], [-2.82, 4.3, 20.82], [2.88, 7.23, 20.6], [-2.78, 2.82, 21.89], [0.09, 8.51, 21.98], [-0.04, 5.81, 22.24], [0.31, 6.15, 24.14], [-0.03, 9.84, 24.65], [3.2, 5.19, 25.87], [3.62, 6.64, 23.75], [0.05, 2.4, 24.71], [-0.18, 7.83, 25.82], [2.74, 3.73, 39.14], [1.6, 6.01, 37.62], [2.75, 3.74, 35.78], [1.61, 6.01, 34.05], [2.75, 3.74, 32.35], [1.56, 6.03, 30.58], [2.78, 3.74, 29.18], [1.99, 6.53, 26.94], [0.46, 8.29, 39.14], [5.02, 4.87, 37.62], [0.47, 8.29, 35.78], [5.03, 4.87, 34.05], [0.47, 8.29, 32.35], [-0.59, 10.54, 30.63], [0.45, 8.27, 28.88], [4.68, 4.55, 27.17], [-4.09, 6.01, 39.14], [0.47, 2.59, 37.62], [-4.08, 6.02, 35.78], [0.47, 2.6, 34.05], [-4.08, 6.01, 32.35], [0.49, 2.55, 30.47], [-4.56, 6.01, 28.38], [-0.5, 2.55, 26.68], [-0.68, 4.87, 39.14], [-1.81, 7.15, 37.62], [-0.67, 4.88, 35.78], [-1.8, 7.15, 34.05], [-0.66, 4.87, 32.35], [-1.78, 7.18, 30.83], [-0.39, 4.81, 28.76], [-1.99, 7.0, 27.81], [3.88, 7.15, 39.14], [-2.95, 3.73, 37.62], [3.89, 7.15, 35.78], [-2.94, 3.74, 34.05], [3.89, 7.15, 32.35], [-2.9, 3.83, 30.2], [3.91, 6.96, 29.17], [-3.36, 4.41, 25.96]], "largest_force_eV_per_A": 0.034}, "notes_on_the_results": {"warnings": ["The slab of BaCu₂O₂ carries a field, by which its levels are put 0.24 eV lower at the interface than in its middle. The values are less sure for that.", "BaCu₂O₂'s bare levels, and so the dipole, are those of its partly filled plane, and may be far from a real surface's. So may the line-up, where the crystals hardly bond.", "The joined cell has rearranged, moving an atom of O in BaCu₂O₂ by 3.5 Å and an atom of Tm in TmAu by 1.5 Å, and another search could end elsewhere.", "The crystals have begun to react or mix, and the values include that. These atoms have lost at least half of their shortest bonds to their own crystal, and are bonded to the other: 3 O of BaCu₂O₂ (from Cu to Tm), 1 Cu of BaCu₂O₂ (from O to Au) and 3 Cu of BaCu₂O₂ (from O to Tm).", "Alone, the slab of BaCu₂O₂ has rearranged, moving an atom of Ba by 3.3 Å. Its bare levels are that slab's, and the work is measured against it."]}, "run_times": ["structure search with the learned potential PET-MAD and D3 (120 atoms): 338 s on 16 vCPUs (AMD EPYC).", "r²SCAN+rVV10 potentials and edges of a bulk crystal in our DFT code (10 atoms): 6 s on 16 vCPUs (AMD EPYC).", "HSE06 band edges of a bulk crystal in our DFT code (10 atoms): 7 s on 16 vCPUs (AMD EPYC).", "r²SCAN+rVV10 relaxation of a slab in our DFT code, 3 runs (40 to 120 atoms): 104 to 771 s each on 16 vCPUs (Intel Xeon).", "r²SCAN+rVV10 single point of a slab in our DFT code, 3 runs (40 to 120 atoms): 65 to 367 s each on 16 vCPUs (Intel Xeon)."]}